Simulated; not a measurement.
{"capacitor": "A film of polar (Pca2₁) Hf₀.₅Zr₀.₅O₂ (001), 8 cation planes thick, at the polar bulk's lattice, between Ti-ended TiC(111) electrodes, polarised upwards, with one O moved from the film's outermost layer into the electrode at the bottom face", "model": "It's a periodic stack at 0 K, which starts as one domain with abrupt, coherent interfaces, though the search may move their outermost anions. One slab of the electrode joins the film's top to the next image's bottom, which shorts the capacitor. The cell's area is 79.2 Å², each plane has 6 of the film's cations, and the electrodes are strained onto it. The alloy is one ordered arrangement, with the same composition in every layer, so its gap can differ from a random alloy's. Unless a change is named, the film starts stoichiometric, with each face ending in half of a plane of O, one for each outermost cation. Polarisation is counted from the cubic fluorite's, with every O kept between its two planes of cations.", "method": "Plane-wave PAW DFT in VASP 6.6.1 at 520 eV, with 2 irreducible k-points, Gaussian smearing of 0.15 eV and no spin. For each face the learned potential PET-MAD proposed structures, from a basin-hopping search of the registry and the outermost atoms' places, at one orientation of the electrode. Where it found several low ones, they were ranked by three DFT steps each, in a film of 6 cation planes whose middle was held as in the bulk. The whole stack's atoms and its third cell vector were then relaxed in r²SCAN+rVV10, with PET-MAD proposing the steps. Every other method is a single point on that structure. In that relaxed stack PET-MAD tried 18 anions to take, 24 places for the atom and 99 starts in which it takes the site of one of the electrode's own non-metal atoms, which goes to the face. After three DFT steps its best starts had 0.73 eV, 0.54 eV and 0.00 eV over the one that was relaxed in r²SCAN+rVV10, as a neutral cell. The defect repeats every 79 Å² (1.3×10¹⁴ cm⁻²), with its nearest image 5.2 Å away. A defect can trade electrons with the electrodes, and a charged one is then a sheet of charge, which can cost more than a dilute one would. No atom enters or leaves the cell. Where atoms took each other's sites, the defect is given where it ended. The emptied site is carried with the cation planes beside it. The bands' shifts are those of the electrostatic potential at the cations. A barrier is the distance from the Fermi level to the film's band edge, extrapolated to its outermost cations along the straight line of the electrostatic potential at its middle's atoms, whose slope is the field. In a polar (001) fluorite that line is fitted with a tail from each face, which falls to 31% a plane, so its field is the one that the middle would have without the faces' distortions. r²SCAN+rVV10's edges are those of a crystal that repeats the film's middle, on a Γ-centred mesh and without spin–orbit coupling. A layer's offset is null where it lacks a fifth or more of the bulk's anions. The outermost layer has the O on both sides of the outermost cations.", "known_errors": "Against measurements of which electrode takes more oxygen from Hf₀.₅Zr₀.₅O₂, three of four pairs are in the right order, which just misses our mark. TiN rightly comes before RuO₂, Mo and Pt, but W wrongly comes after Pt, by 0.3 eV (9%). Faces of nearly the same energy can have very different barriers, and the search can miss a lower one. Between HfO₂, Hf₀.₅Zr₀.₅O₂ and ZrO₂ on one electrode, beyond the usual shift between those films, 30% of the barriers differed by over 0.25 eV (14% of their mean), and the worst by 2.5 eV, which can reverse the change on switching. So such a difference may come from the face that was found, and not from the film or electrode.", "numerical_checks": "The relaxation took 13 DFT points, and left a largest force of 0.030 eV/Å. A single point with spin ended with moments of up to 0.17 µB, on Hf, and an energy 0.022 eV a cell lower.", "doubts": ["Some of these results are doubtful; see the notes after them."], "the_film's_bulk": {"lattice": "stress-free", "atoms_in_its_cell": 12, "that_cell's_r²SCAN+rVV10_edges_A": [5.245, 5.035, 5.057], "angles_deg": [90.0, 90.0, 90.0], "gaps_eV": {"r²SCAN+rVV10": 4.59, "PBEsol": 4.03, "LDA": 3.97, "RPBE": 4.14, "TASK": 5.33, "HSE06": 5.75}, "the_polar_phase's_r²SCAN+rVV10_polarisation_across_the_film_uC_per_cm2": 54.7, "its_PBEsol_optical_permittivity": 5.22}, "the_electrodes": {"crystal": "rock-salt TiC", "face": "Ti-ended TiC(111)", "r²SCAN+rVV10_bulk_a_b_c_A": [4.319, 4.319, 4.319], "principal_strains_to_fit_the_film_percent": [-0.8, -1.1], "atomic_planes": 7, "atoms_in_its_first_plane": {"Ti": 10}}, "an_exchange_of_atoms": "The moved O has taken the site of one of the electrode's C, which ended 2.4 Å from the emptied site, at a height of -1.4 Å. So the energy is that of this exchange, which can be several eV under that of a vacancy and an interstitial.", "energy_to_make_it_eV": {"r²SCAN+rVV10": 0.5, "PBEsol": 0.5, "LDA": 0.51, "RPBE": 0.46, "the_methods_agree_in_sign": "yes", "PBEsol_on_a_finer_k-mesh": 0.49, "r²SCAN+rVV10_with_spin": 0.5}, "without_the_defect": {"outcome": "It stays polar, with 92% of the bulk's polarisation across its middle, though at a face it became distorted.", "r²SCAN+rVV10_barriers_at_the_bottom_and_top_eV": {"for_electrons": [0.82, 0.35], "for_holes": [3.76, 4.23]}, "r²SCAN+rVV10_upward_field_MV_per_cm": -2.7}, "r²SCAN+rVV10_surroundings": {"the_emptied_site": {"height_above_the_bottom_cation_plane_A": 0.79, "its_nearest_atoms_before_A": "Hf 2.00; Hf 2.08; Zr 2.11; O 2.51; O 2.70; O 2.70; O 2.72; O 2.74", "and_after_A": "Hf 1.82; Zr 1.99; Hf 2.06; O 2.37; C 2.39; O 2.52; O 2.71; O 2.72"}, "the_moved_or_added_atom": {"height_above_the_bottom_cation_plane_A": -3.83, "its_nearest_atoms_A": "Ti 2.08; Ti 2.11; Ti 2.16; Ti 2.26; Ti 2.26; Ti 2.27; O 2.89; C 2.94", "Bader_charge_e": -1.42, "depth_past_the_electrode's_first_plane_of_metal_A": 1.04}, "electrons_that_the_electrode's_own_atoms_gain_at_the_bottom_and_top_by_Bader": [-0.63, 0.06], "cation_planes_from_the_bottom": {"height_A": [0.0, 2.47, 5.01, 7.54, 10.08, 12.62, 15.13, 17.43], "cations'_offset_above_their_layer's_anions_A": [null, 0.25, 0.26, 0.26, 0.26, 0.25, 0.17, null], "that_offset_in_the_bulk_A": [0.29, 0.29, 0.29, 0.29, 0.29, 0.29, 0.29, 0.29], "states_at_the_Fermi_level_per_eV_and_cation": [0.15, 0.028, 0.003, 0.00052, 0.0017, 0.02, 0.07, 0.33], "cations'_mean_Bader_charge_e": [2.17, 2.6, 2.67, 2.67, 2.67, 2.64, 2.53, 1.95], "that_offset_without_the_defect_A": [null, 0.26, 0.26, 0.27, 0.27, 0.26, 0.18, null], "the_defect's_shift_of_the_bands_against_the_Fermi_level_eV": [0.24, 0.19, 0.16, 0.1, 0.07, 0.03, 0.01, 0.01]}}, "r²SCAN+rVV10_structure": {"formula": "O96Hf24Zr24Ti40C30", "cell_A": [[5.245, 0.0, 0.0], [0.005, 15.105, 0.0], [-1.69, 3.931, 30.202]], "only_these_atoms_are_printed": "those within 4.5 Å of the defect", "the_emptied_site_x_y_z_A": [0.81, 1.58, 0.79], "atoms_x_y_z_A": "Ti 4.97 0.99 -7.61; C 3.24 13.07 -6.45; C 3.23 4.00 -6.42; C 0.60 14.59 -6.41; C 3.22 0.99 -6.40; C 0.59 2.49 -6.40; Ti 4.09 14.54 -5.25; Ti 1.47 13.06 -5.23; Ti 1.47 4.00 -5.22; Ti 1.51 0.99 -5.22; Ti 4.08 2.53 -5.20; C 4.99 13.07 -3.96; C 2.38 14.59 -3.92; C 4.96 3.99 -3.87; C 2.34 2.49 -3.87; O 4.97 0.97 -3.83; Ti 3.30 13.06 -2.86; Ti 3.17 4.02 -2.75; Ti 0.68 14.57 -2.75; Ti 0.65 2.50 -2.71; Ti 3.13 0.92 -2.71; O 1.53 13.02 -1.63; O 4.14 14.51 -1.56; O 1.41 4.04 -1.44; C 1.42 0.94 -1.43; Zr 2.39 2.44 -0.08; Hf 5.15 4.85 0.01; Hf 0.02 0.12 0.06; O 3.59 1.04 0.85; O 1.45 14.06 1.11; O 4.08 13.61 1.14; O 4.08 3.57 1.18; O 1.41 3.84 1.21; Zr 2.82 15.05 2.45; Zr 2.81 4.88 2.47; Hf 0.16 12.63 2.47; Hf 0.18 2.55 2.49; O 1.92 1.59 3.25; O 4.57 0.89 3.28; O 1.20 13.99 3.71; O 1.21 3.94 3.75; O 3.85 3.55 3.75"}, "notes_on_the_results": {"doubts": ["Atoms near the defect ended up to 3.0 Å from their sites, so the energy includes their moving, and it may be spread over several sites."]}, "run_times": ["r²SCAN+rVV10 relaxation of the film's bulk crystal in VASP (12 atoms): 974 s on 32 vCPUs (AMD EPYC).", "r²SCAN+rVV10, PBEsol, LDA, RPBE, TASK band edges of the film's bulk crystal in VASP (12 atoms): 110 s on 32 vCPUs (AMD EPYC).", "HSE06 band edges of the film's bulk crystal in VASP (12 atoms): 2,856 s on 32 vCPUs (AMD EPYC).", "r²SCAN+rVV10 Berry phases and PBEsol optical permittivity of the film's bulk crystal in VASP (12 atoms): 1,084 s on 32 vCPUs (AMD EPYC).", "r²SCAN+rVV10 relaxation of an electrode's bulk crystal in VASP (8 atoms): 642 s on 16 vCPUs (AMD EPYC).", "search for an interface's structure with the learned potential PET-MAD, 2 runs (142 atoms): 622 to 967 s each on 32 vCPUs (AMD EPYC, Intel Xeon).", "first relaxation of a capacitor with the learned potential PET-MAD, 8 runs (178 to 214 atoms): 17 to 24 s each on 8 vCPUs (AMD EPYC, Intel Xeon).", "r²SCAN+rVV10 relaxation of a capacitor in VASP, with steps from PET-MAD, 13 runs (178 to 214 atoms): 2,752 to 10,623 s each on 32 vCPUs (AMD EPYC, Intel Xeon).", "search for a defect's site with the learned potential PET-MAD, 2 runs (214 atoms): 435 to 575 s each on 32 vCPUs (AMD EPYC).", "r²SCAN+rVV10 single point of a capacitor in VASP, with Bader charges by critic2, 2 runs (214 atoms): 1,479 to 2,709 s each on 32 vCPUs (AMD EPYC).", "PBEsol, LDA, RPBE single points of a capacitor in VASP, 2 runs (214 atoms): 1,483 to 4,768 s each on 32 vCPUs (AMD EPYC).", "PBEsol single point of a capacitor in VASP, 2 runs (214 atoms): 1,674 to 3,372 s each on 32 vCPUs (AMD EPYC).", "r²SCAN+rVV10 single point of a capacitor with spin in VASP, 2 runs (214 atoms): 2,997 to 4,060 s each on 32 vCPUs (AMD EPYC).", "TASK single point of a capacitor in VASP (214 atoms): 3,528 s on 32 vCPUs (AMD EPYC).", "r²SCAN+rVV10 band edges and Berry phase of a crystal that repeats the film's middle in VASP (12 atoms): 107 s on 32 vCPUs (AMD EPYC)."]}